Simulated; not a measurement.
{"formula": "ZrZnAl", "space_group": "Imma", "property": "plasma frequency and Fermi velocity", "method": {"name": "r²SCAN", "program": "The DFT code and BoltzTraP2 26.3.1", "known_error": "In our tests on 28 metals, its plasma frequencies missed the measured ones by 13% in the median and were mostly too high, most of all in the magnets Fe and FeSn, at 1.7 and 2.6 times the measured."}, "notes": ["BoltzTraP2 interpolated the bands from 2008 irreducible k-points. The sums over the Fermi surface are at 300 K, without spin–orbit coupling, averaged over magnetic domains. The plasma frequency is Drude's, unscreened. All electrons are taken to have one mean free path λ, which isn't calculated. Correlations that make electrons heavier are left out.", "These are the figures of the magnetic order that is given, and can change much with that order."], "caution": "The crystal's structure or ground state is in some doubt; see the notes after the results.", "values": {"plasma_frequency_eV": 2.74, "rms_fermi_velocity_1e5_m_per_s": 3.19, "resistivity_times_mean_free_path_1e-16_ohm_m2": 23.0, "lowest_plasma_frequency_eV": 2.58, "highest_plasma_frequency_eV": 2.85, "resistivity_times_mean_free_path_along_best_axis_1e-16_ohm_m2": 20.6, "resistivity_times_mean_free_path_along_worst_axis_1e-16_ohm_m2": 26.4}, "structure": {"cell": {"a": 5.199, "b": 5.308, "c": 7.405}, "sites": [["Zr", "4e", 0, 0.25, 0.6277], ["Zn", "4c", 0.25, 0.25, 0.25], ["Al", "4a", 0, 0, 0]], "relaxed_in": "r²SCAN", "starting_structure": "a guess, made by putting other elements into another crystal's structure, and relaxing or resizing it with learned potentials"}, "ground_state": {"method": "r²SCAN", "program": "dft", "energy_above_hull_meV_per_atom": 0, "magnetic_order": "antiferromagnetic", "kind_of_order_is_decided_in_this_method": false}, "notes_on_the_results": {"notes": ["The plasma frequency is 2.85 eV along a, 2.77 along c and 2.58 along b, with a root mean square of 2.74. On their own k-mesh, these sums have 0.48 states per eV and atom at the Fermi level.", "The resistivity times λ is 20.6 × 10⁻¹⁶ Ω m² along a, 22.7 along c and 26.4 along b, with a harmonic mean of 23.0.", "The remaining notes are on the crystal's structure and ground state.", "The magnetic order is undecided, since the lowest states are too close to rank with confidence. DFT often gives a metal weak moments that the real one lacks, so this one's may not be real.", "In its magnetic order, a distortion strains the crystal by up to 0.3% and shifts atoms by up to 0.01 Å, which is averaged out in the structure that is given."]}, "run_times": {"this_property": ["r²SCAN single point with band energies, 8 runs (12 atoms, 500 k-points, spin-polarised): from 27 s (bands at 104 k-points) to 75 s (bands at 1,004 k-points) on 16 vCPUs (AMD EPYC), summing to 6.2 min.", "BoltzTraP2, band interpolation and Boltzmann transport, 4 runs (12 atoms, 12 bands): from 7 s (104 irreducible k-points) to 23 s (2,008 irreducible k-points) on 4 vCPUs (AMD EPYC), summing to 49 s.", "Together these used 1.7 vCPU-hours."]}}